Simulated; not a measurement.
{"formula": "Y2PtB10", "space_group": "Pbam", "property": "plasma frequency and Fermi velocity", "method": {"name": "r²SCAN", "program": "The DFT code and BoltzTraP2 26.3.1", "known_error": "In our tests on 28 metals, its plasma frequencies missed the measured ones by 13% in the median and were mostly too high, most of all in the magnets Fe and FeSn, at 1.7 and 2.6 times the measured."}, "notes": ["BoltzTraP2 interpolated the bands from 892 irreducible k-points. The sums over the Fermi surface are at 300 K, without spin–orbit coupling. The plasma frequency is Drude's, unscreened. All electrons are taken to have one mean free path λ, which isn't calculated. Correlations that make electrons heavier are left out."], "values": {"plasma_frequency_eV": 3.35, "rms_fermi_velocity_1e5_m_per_s": 5.54, "resistivity_times_mean_free_path_1e-16_ohm_m2": 25.7, "lowest_plasma_frequency_eV": 2.74, "highest_plasma_frequency_eV": 3.79, "resistivity_times_mean_free_path_along_best_axis_1e-16_ohm_m2": 19.5, "resistivity_times_mean_free_path_along_worst_axis_1e-16_ohm_m2": 38.0}, "structure": {"cell": {"a": 5.68, "b": 11.341, "c": 4.165}, "sites": [["Y", "4g", 0.1874, 0.3596, 0], ["Pt", "2b", 0, 0, 0.5], ["B", "4h", 0.0533, 0.1935, 0.5], ["B", "4h", 0.1169, 0.5437, 0.5], ["B", "4h", 0.1392, 0.6977, 0.5], ["B", "8i", 0.2189, 0.1204, 0.1973]], "relaxed_in": "r²SCAN", "starting_structure": "a guess, made by putting other elements into another crystal's structure, and relaxing or resizing it with learned potentials"}, "ground_state": {"method": "r²SCAN", "program": "dft", "energy_above_hull_meV_per_atom": 0, "magnetic_order": "none"}, "notes_on_the_results": {"notes": ["The plasma frequency is 3.79 eV along c, 3.42 along a and 2.74 along b, with a root mean square of 3.35. On their own k-mesh, these sums have 0.14 states per eV and atom at the Fermi level.", "The resistivity times λ is 19.5 × 10⁻¹⁶ Ω m² along c, 25.6 along a and 38.0 along b, with a harmonic mean of 25.7."]}, "run_times": {"this_property": ["r²SCAN single point with band energies, 7 runs (26 atoms, 180 k-points): from 13 s (bands at 64 k-points) to 32 s (bands at 892 k-points) on 16 vCPUs (AMD EPYC), summing to 2.3 min.", "BoltzTraP2, band interpolation and Boltzmann transport, 4 runs (26 atoms): from 4 s (5 bands, 64 irreducible k-points) to 7 s (6 bands, 892 irreducible k-points) on 4 vCPUs (AMD EPYC), summing to 19 s.", "Together these used 38 vCPU-minutes."]}}